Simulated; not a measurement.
{"formula": "RbTlBr4", "space_group": "Pnna", "property": "Bader charges", "method": {"name": "r²SCAN+rVV10, with Bader's analysis of the density", "program": "our DFT code", "known_error": "In our tests on over 100 crystals, our DFT code's and VASP's mean charges of an element differed by 0.01 e in the median, and by about 0.3 e at most, in perchlorates, where our DFT code's match a calculation with all the electrons."}, "notes": ["A Bader charge is not an oxidation state: in a salt it's usually smaller, and in an alloy it also counts how the atoms share the space.", "Our own script averages the atoms' charges, and gives any maximum of the density on a bond between two like atoms of a non-metal or metalloid to those atoms.", "The values leave out spin–orbit coupling.", "The remaining notes are on the crystal's structure and ground state.", "The gap of a halide in r²SCAN+rVV10 is typically 25 to 35% too narrow, by our tests.", "With spin–orbit coupling a gap in r²SCAN+rVV10 is usually too narrow, so it needn't be nearer the real one than the gap without."], "structure": {"cell": {"a": 8.181, "b": 10.273, "c": 10.554}, "sites": [["Rb", "4d", 0.1786, 0.25, 0.25], ["Tl", "4c", 0.25, 0, 0.6802], ["Br", "8e", -0.0034, 0.5512, 0.3274], ["Br", "8e", 0.1425, 0.6912, 0.957]], "relaxed_in": "r²SCAN+rVV10", "starting_structure": "a guess, made by putting other elements into another crystal's structure, and relaxing or resizing it with learned potentials"}, "values": {"mean_charges_e": {"Rb": 0.85, "Tl": 1.09, "Br": -0.49}, "mean_basin_volumes_Å3": {"Rb": 28.1, "Tl": 23.8, "Br": 41.5}}, "ground_state": {"method": "r²SCAN+rVV10", "program": "our DFT code", "energy_above_hull_meV_per_atom": 1, "magnetic_order": "none"}, "run_times": {"this_property": ["Our DFT code, r²SCAN+rVV10 single point with Bader charges (24 atoms, 54 k-points): 20 s on 16 vCPUs (Intel Xeon)."]}}